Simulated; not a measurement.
{"material": "I4/mmm Na₄OI₂(001) on P-4m2 AlInAs₂(100) [zincblende (110)]", "family": "junctions of semiconductors and insulators", "design": {"substrate": "AlInAs2", "film": "Na4OI2", "fit": 1}, "method": "One abrupt interface between two stoichiometric slabs in vacuum, at 0 K, with the film strained to the substrate. Indices are on the axes of each space group's standard setting. Each crystal was relaxed beforehand in r²SCAN+rVV10 in VASP. The learned potential PET-MAD ranked its faces and endings, and with D3 chose the arrangement, and but for magnetic metals and some other magnets set the film's thinning and inner displacements and each slab's far face, which DFT holds as they are. r²SCAN+rVV10 in our DFT code (PAW, 480 eV, dipole correction) relaxed up to 6 Å on each side of the interface, and the same atoms of each slab alone, for up to three pairs of endings. The values are those of the pair with the highest work of separation less the cost of its two cuts, which is the potential's less what the bare slabs gain in DFT. Band edges are those of the unstrained bulk crystals in HSE06, plus any spin–orbit shift from r²SCAN in VASP, lined up by the atoms' potentials in each slab's middle, and followed to the interface along any field there.", "check_against_measurements": {"summary": "The valence offsets were compared with published measurements on 103 pairs, whatever face was measured, and the conduction offsets on 40, many of them derived from measured gaps. They were 0.91 and 0.93 eV off (root mean square). Half of the valence offsets were within 0.38 eV, but 19 missed by over 1 eV, and the worst by 3.9 eV. Sorted afterwards, those with a face that is said to be made neutral by a partly filled plane, or with a warning of a field, did no better than predicting no change, and those with a gap of over 6 eV were about 1.2 eV off. The work and the dipole are unchecked. About a fifth of the library was added after this comparison: most of its magnets, ordered alloys and semimetals, every crystal of over 24 atoms, and those with Pr, Nd or a noble gas.", "properties": {"valence offset": {"bar": "missed, with a mean error in a change of 0.92 eV, against a bar of 0.35 and 1.76 for predicting no change", "least_change_taken_as_resolved": "0.95 eV"}, "conduction offset": {"bar": "missed, with a mean error in a change of 0.70 eV, against a bar of 0.35 and 1.42 for predicting no change", "least_change_taken_as_resolved": "0.95 eV"}}}, "known_limit": "Our DFT code often warns that a k-mesh, which is shifted off Γ, lacks the crystal's symmetry. For 107 bulk crystals with that warning, the HSE06 gaps were within 0.1 eV of VASP's. Its effect on the slabs is untested.", "warnings": ["Under this face, AlInAs₂'s ordered cell has planes with unlike shares of In and Al, where a random alloy's are alike. So its bare levels and the values belong to this ordering and ending, and needn't be the alloy's.", "AlInAs₂ is a small ordered cell, which stands for a crystal whose mixed atoms are usually disordered. Its gap and band edges may differ from a random one's by a few tenths of an eV.", "Nothing tests how far the two crystals would react in time, or whether this interface could be grown. Other faces, endings or oxygen contents can give very different values."], "substrate": {"formula": "AlInAs2", "space_group": "P-4m2", "lattice_lengths_A": [4.14, 4.14, 5.898], "face": "(100)", "cells_in_the_ending": 1, "outer_planes_before_relaxing": "InAs, AlAs at 2.1 Å", "on_the_relaxed_bare_face": "each element's outermost atom lies at a depth of 0.0 Å for As, 0.7 Å for In and 2.2 Å for Al", "hse06_gap_eV": 1.4, "r2scan_rvv10_gap_without_spin_orbit_coupling_eV": 1.22, "spin_orbit_coupling_included": true, "bare_ionisation_energy_eV": 5.33, "bare_electron_affinity_eV": 3.93}, "film": {"formula": "Na4OI2", "space_group": "I4/mmm", "lattice_lengths_A": [4.601, 4.601, 15.753], "face": "(001)", "cells_in_the_ending": 1, "outer_planes_before_relaxing": "NaI, Na₂O at 2.4 Å", "on_the_relaxed_bare_face": "each element's outermost atom lies at a depth of 0.0 Å for I, 0.2 Å for Na and 2.5 Å for O", "note": "The lattice lengths are the unstrained crystal's, and the bare levels the strained film's.", "hse06_gap_eV": 3.72, "r2scan_rvv10_gap_without_spin_orbit_coupling_eV": 3.06, "spin_orbit_coupling_included": true, "bare_ionisation_energy_eV": 5.37, "bare_electron_affinity_eV": 1.65}, "fit": "6 cells of Na₄OI₂(001) on 5 of AlInAs₂(100), with [2-10] along [02-1], in 122.1 Å² and 246 atoms; the film is strained by +0.6% and −4.5% in the plane and +1.5% along its normal", "values": {"valence_offset_eV": -0.46, "conduction_offset_eV": 1.86, "work_of_separation_J_per_m2": 0.19, "shortest_distance_across_A": 3.49, "interface_dipole_eV": -0.42, "alignment": "straddling (type I), with the lower conduction edge in AlInAs₂ and the higher valence edge in AlInAs₂"}, "standard_errors": {"work_of_separation_J_per_m2": 0.01, "valence_offset_eV": 0.14, "conduction_offset_eV": 0.14, "interface_dipole_eV": 0.08}, "definitions": {"valence_offset_eV": "The film's valence edge less the substrate's.", "conduction_offset_eV": "The film's conduction edge less the substrate's.", "work_of_separation_J_per_m2": "The energy to part the interface into two relaxed slabs, with the film still strained.", "shortest_distance_across_A": "The shortest distance between an atom of the substrate and one of the film.", "interface_dipole_eV": "How far joining raises the film's levels against the substrate's, from where a common vacuum level puts them.", "standard_errors": "Rough allowances for tied endings, a field in a slab, charge in r²SCAN's bands or a semimetal's gap on the k-mesh. They aren't statistical, and leave out the method's own error."}, "search": ["the learned potential PET-MAD, with D3's dispersion, relaxed 32 placings of 2 pairs of endings, and has a work of separation of 0.20 J/m² for this one", "AlInAs₂ ends, before relaxing and in one cell of its face, in InAs, AlAs at 2.1 Å", "Na₄OI₂ ends, before relaxing and in one cell of its face, in NaI, Na₂O at 2.4 Å", "AlInAs₂'s indices are on its ordered cell's axes, and its (100) is the (110) face of its parent zincblende"], "other_endings": ["in the same DFT with AlInAs₂ ending in AlAs, InAs at 2.1 Å, which ranks 0.02 J/m² behind: valence offset −0.19 eV, conduction offset +2.14 eV, dipole −0.26 eV and work of separation 0.17 J/m², with a bare ionisation energy of 5.45 eV for AlInAs₂ and Na–As nearest across (its joined cell's furthest atom, of Al, moved 0.65 Å)", "another pair of endings ties with the first, in this ranking or in the potential's alone, so its values could have come first"], "bonding": "shortest distance across 3.49 Å (Na–As, the film's atom first); contacts within 1.17 times their covalent radii and 0.7 Å of both atoms' shortest: none", "structure": {"cell_A": [[-8.28, 5.898, 0.0], [-4.14, -11.796, 0.0], [0.0, 0.0, 60.48]], "symbols": "Al As In As Al As In As Al As In As Al As In As Al As In As Al As In As Al As In As Al As In As Al As In As Al As In As Al As In As Al As In As Al As In As Al As In As Al As In As Al As In As Al As In As Al As In As Al As In As Al As In As Al As In As Al As In As Al As In As Al As In As Al As In As Al As In As Al As In As Al As In As Al As In As Al As In As I Na Na Na O Na I I Na Na Na O Na I I Na Na Na O Na I I Na Na Na O Na I I Na Na Na O Na I I Na Na Na O Na I I Na Na Na O Na I I Na Na Na O Na I I Na Na Na O Na I I Na Na Na O Na I I Na Na Na O Na I I Na Na Na O Na I I Na Na Na O Na I I Na Na Na O Na I I Na Na Na O Na I I Na Na Na O Na I I Na Na Na O Na I I Na Na Na O Na I", "substrate_atoms": 120, "positions_from_the_learned_potential_A": [[-6.21, -3.34, 7.32], [-8.28, -4.43, 6.58], [-8.28, -5.86, 8.81], [-6.21, -1.58, 8.99], [-6.21, -2.97, 11.03], [-8.28, -4.32, 10.98], [-8.28, -5.9, 13.07], [-6.21, -1.6, 13.07], [-6.21, -2.95, 15.14], [-8.28, -4.3, 15.14], [-8.28, -5.9, 17.21], [-6.21, -1.6, 17.21], [-6.21, -2.95, 19.28], [-8.28, -4.3, 19.28], [-8.28, -5.9, 21.35], [-6.21, -1.6, 21.35], [-6.21, -2.95, 23.42], [-8.28, -4.3, 23.42], [-8.28, -5.91, 25.47], [-6.21, -1.63, 25.49], [-6.21, -2.94, 27.6], [-8.28, -4.31, 27.59], [-8.3, -6.35, 29.18], [-6.21, -1.78, 29.75], [-6.21, 2.56, 7.32], [-8.28, 1.47, 6.58], [-8.28, 0.03, 8.81], [-6.21, 4.32, 8.99], [-6.21, 2.93, 11.03], [-8.28, 1.58, 10.98], [-8.28, 0.0, 13.07], [-6.21, 4.3, 13.07], [-6.21, 2.95, 15.14], [-8.28, 1.6, 15.14], [-8.28, 0.0, 17.21], [-6.21, 4.3, 17.21], [-6.21, 2.95, 19.28], [-8.28, 1.6, 19.28], [-8.28, 0.0, 21.35], [-6.21, 4.3, 21.35], [-6.21, 2.95, 23.42], [-8.28, 1.6, 23.42], [-8.28, -0.03, 25.46], [-6.21, 4.28, 25.51], [-6.22, 2.96, 27.63], [-8.28, 1.61, 27.54], [-8.27, -0.38, 29.16], [-6.25, 4.08, 29.83], [-2.07, -3.34, 7.32], [-4.14, -4.43, 6.58], [-4.14, -5.86, 8.81], [-2.07, -1.58, 8.99], [-2.07, -2.97, 11.03], [-4.14, -4.32, 10.98], [-4.14, -5.9, 13.07], [-2.07, -1.6, 13.07], [-2.07, -2.95, 15.14], [-4.14, -4.3, 15.14], [-4.14, -5.9, 17.21], [-2.07, -1.6, 17.21], [-2.07, -2.95, 19.28], [-4.14, -4.3, 19.28], [-4.14, -5.9, 21.35], [-2.07, -1.6, 21.35], [-2.07, -2.95, 23.42], [-4.14, -4.3, 23.42], [-4.13, -5.91, 25.47], [-2.07, -1.61, 25.49], [-2.08, -2.96, 27.57], [-4.15, -4.31, 27.58], [-4.14, -6.31, 29.21], [-2.09, -1.85, 29.75], [-6.21, -9.24, 7.32], [-4.14, 1.47, 6.58], [-4.14, 0.03, 8.81], [-6.21, -7.48, 8.99], [-6.21, -8.86, 11.03], [-4.14, 1.58, 10.98], [-4.14, 0.0, 13.07], [-6.21, -7.5, 13.07], [-6.21, -8.85, 15.14], [-4.14, 1.6, 15.14], [-4.14, 0.0, 17.21], [-6.21, -7.5, 17.21], [-6.21, -8.85, 19.28], [-4.14, 1.6, 19.28], [-4.14, 0.0, 21.35], [-6.21, -7.5, 21.35], [-6.21, -8.85, 23.42], [-4.14, 1.6, 23.42], [-4.14, -0.0, 25.46], [-6.21, -7.52, 25.5], [-6.21, -8.83, 27.62], [-4.14, 1.63, 27.56], [-4.13, -0.45, 29.08], [-6.21, -7.72, 29.81], [-10.35, -3.34, 7.32], [-4.14, -10.33, 6.58], [-4.14, -11.76, 8.81], [-10.35, -1.58, 8.99], [-10.35, -2.97, 11.03], [-4.14, -10.22, 10.98], [0.0, 0.0, 13.07], [-10.35, -1.6, 13.07], [-10.35, -2.95, 15.14], [-4.14, -10.2, 15.14], [0.0, 0.0, 17.21], [-10.35, -1.6, 17.21], [-10.35, -2.95, 19.28], [-4.14, -10.2, 19.28], [0.0, 0.0, 21.35], [-10.35, -1.6, 21.35], [-10.35, -2.95, 23.42], [-4.14, -10.2, 23.42], [-12.41, -5.9, 25.47], [-10.35, -1.64, 25.52], [-10.33, -2.95, 27.65], [-4.14, -10.19, 27.59], [-8.31, 5.45, 29.14], [-10.32, -1.78, 29.83], [-4.19, -6.33, 53.9], [-9.37, -1.41, 53.68], [-3.15, -8.29, 51.44], [-2.13, -5.34, 51.43], [-9.36, -1.41, 51.43], [-9.37, -1.41, 49.17], [-4.19, -6.32, 48.99], [-9.37, -1.41, 45.91], [-4.19, -6.32, 45.73], [-2.12, -5.34, 43.45], [-3.16, -8.29, 43.45], [-4.19, -6.32, 43.45], [-4.19, -6.32, 41.17], [-9.37, -1.41, 41.0], [-4.19, -6.32, 37.92], [-9.37, -1.41, 37.74], [-3.15, -8.29, 35.45], [-2.12, -5.34, 35.39], [-9.38, -1.41, 35.46], [-7.29, -5.35, 33.26], [-4.19, -6.24, 33.02], [-2.12, -0.43, 53.9], [-7.3, 4.49, 53.68], [-1.08, -2.39, 51.44], [-4.2, -11.24, 51.43], [-7.29, 4.49, 51.43], [-7.3, 4.49, 49.17], [-2.12, -0.43, 48.99], [-7.3, 4.49, 45.91], [-2.12, -0.43, 45.73], [-4.19, -11.24, 43.45], [-1.09, -2.39, 43.45], [-2.12, -0.43, 43.45], [-2.12, -0.43, 41.17], [-7.3, 4.49, 41.0], [-2.12, -0.43, 37.92], [-7.3, 4.49, 37.74], [-1.08, -2.39, 35.46], [-4.19, -11.24, 35.41], [-7.31, 4.48, 35.46], [-5.26, 0.54, 33.25], [-2.14, -0.34, 33.16], [-8.33, -8.29, 53.9], [-5.23, -9.27, 53.68], [-3.15, 1.54, 51.44], [-6.27, -7.31, 51.43], [-5.22, -9.27, 51.43], [-5.23, -9.27, 49.17], [-8.33, -8.29, 48.99], [-5.23, -9.27, 45.91], [-8.33, -8.29, 45.73], [-6.26, -7.31, 43.45], [-3.16, 1.54, 43.45], [-8.33, -8.29, 43.45], [-8.33, -8.29, 41.17], [-5.23, -9.27, 41.0], [-8.33, -8.29, 37.92], [-5.23, -9.27, 37.74], [-3.15, 1.56, 35.47], [-6.29, -7.32, 35.49], [-5.21, -9.25, 35.48], [-7.28, 4.43, 33.15], [-8.33, -8.31, 33.16], [-10.4, -4.36, 53.9], [-7.3, -5.34, 53.68], [-9.36, -6.32, 51.44], [-8.34, -3.38, 51.43], [-7.29, -5.34, 51.43], [-7.3, -5.34, 49.17], [-10.4, -4.36, 48.99], [-7.3, -5.34, 45.91], [-10.4, -4.36, 45.73], [-8.33, -3.37, 43.45], [-9.37, -6.32, 43.45], [-10.4, -4.36, 43.45], [-10.4, -4.36, 41.17], [-7.3, -5.34, 41.0], [-10.4, -4.36, 37.92], [-7.3, -5.34, 37.74], [-9.38, -6.33, 35.45], [-8.34, -3.38, 35.48], [-7.3, -5.35, 35.51], [-5.25, -9.19, 33.18], [-10.4, -4.43, 33.0], [-6.26, -2.39, 53.9], [-3.16, -3.38, 53.68], [-5.22, -4.35, 51.44], [-4.2, -1.41, 51.43], [-3.15, -3.37, 51.43], [-3.16, -3.37, 49.17], [-6.26, -2.39, 48.99], [-3.16, -3.38, 45.91], [-6.26, -2.39, 45.73], [-4.19, -1.41, 43.45], [-5.23, -4.36, 43.45], [-6.26, -2.39, 43.45], [-6.26, -2.39, 41.17], [-3.16, -3.38, 41.0], [-6.26, -2.39, 37.92], [-3.16, -3.37, 37.74], [-5.21, -4.37, 35.49], [-4.19, -1.4, 35.49], [-3.13, -3.37, 35.48], [-9.38, -1.47, 33.14], [-6.26, -2.42, 33.3], [-8.33, 1.54, 53.9], [-5.23, 0.56, 53.68], [-7.29, -0.42, 51.44], [-6.27, 2.52, 51.43], [-5.22, 0.56, 51.43], [-5.23, 0.56, 49.17], [-8.33, 1.54, 48.99], [-5.23, 0.56, 45.91], [-8.33, 1.54, 45.73], [-6.26, 2.52, 43.45], [-7.3, -0.43, 43.45], [-8.33, 1.54, 43.45], [-8.33, 1.54, 41.17], [-5.23, 0.56, 41.0], [-8.33, 1.54, 37.92], [-5.23, 0.56, 37.74], [-7.31, -0.43, 35.47], [-6.26, 2.53, 35.46], [-5.24, 0.56, 35.5], [-3.14, -3.29, 33.18], [-8.33, 1.47, 32.85]], "relaxed_positions_A": [[-6.21, -3.34, 7.32], [-8.28, -4.43, 6.58], [-8.28, -5.86, 8.81], [-6.21, -1.58, 8.99], [-6.21, -2.97, 11.03], [-8.28, -4.32, 10.98], [-8.28, -5.9, 13.07], [-6.21, -1.6, 13.07], [-6.21, -2.95, 15.14], [-8.28, -4.3, 15.14], [-8.28, -5.9, 17.21], [-6.21, -1.6, 17.21], [-6.21, -2.95, 19.28], [-8.28, -4.3, 19.28], [-8.28, -5.9, 21.35], [-6.21, -1.6, 21.35], [-6.21, -2.95, 23.42], [-8.28, -4.3, 23.42], [-8.28, -5.9, 25.49], [-6.21, -1.62, 25.48], [-6.2, -2.92, 27.6], [-8.27, -4.3, 27.59], [-8.3, -6.32, 29.21], [-6.2, -1.76, 29.75], [-6.21, 2.56, 7.32], [-8.28, 1.47, 6.58], [-8.28, 0.03, 8.81], [-6.21, 4.32, 8.99], [-6.21, 2.93, 11.03], [-8.28, 1.58, 10.98], [-8.28, 0.0, 13.07], [-6.21, 4.3, 13.07], [-6.21, 2.95, 15.14], [-8.28, 1.6, 15.14], [-8.28, 0.0, 17.21], [-6.21, 4.3, 17.21], [-6.21, 2.95, 19.28], [-8.28, 1.6, 19.28], [-8.28, 0.0, 21.35], [-6.21, 4.3, 21.35], [-6.21, 2.95, 23.42], [-8.28, 1.6, 23.42], [-8.28, -0.02, 25.48], [-6.21, 4.29, 25.5], [-6.23, 2.97, 27.62], [-8.29, 1.62, 27.54], [-8.27, -0.3, 29.28], [-6.24, 4.09, 29.81], [-2.07, -3.34, 7.32], [-4.14, -4.43, 6.58], [-4.14, -5.86, 8.81], [-2.07, -1.58, 8.99], [-2.07, -2.97, 11.03], [-4.14, -4.32, 10.98], [-4.14, -5.9, 13.07], [-2.07, -1.6, 13.07], [-2.07, -2.95, 15.14], [-4.14, -4.3, 15.14], [-4.14, -5.9, 17.21], [-2.07, -1.6, 17.21], [-2.07, -2.95, 19.28], [-4.14, -4.3, 19.28], [-4.14, -5.9, 21.35], [-2.07, -1.6, 21.35], [-2.07, -2.95, 23.42], [-4.14, -4.3, 23.42], [-4.13, -5.9, 25.49], [-2.07, -1.61, 25.48], [-2.09, -2.95, 27.57], [-4.15, -4.31, 27.6], [-4.13, -6.28, 29.31], [-2.08, -1.85, 29.74], [-6.21, -9.24, 7.32], [-4.14, 1.47, 6.58], [-4.14, 0.03, 8.81], [-6.21, -7.48, 8.99], [-6.21, -8.86, 11.03], [-4.14, 1.58, 10.98], [-4.14, 0.0, 13.07], [-6.21, -7.5, 13.07], [-6.21, -8.85, 15.14], [-4.14, 1.6, 15.14], [-4.14, 0.0, 17.21], [-6.21, -7.5, 17.21], [-6.21, -8.85, 19.28], [-4.14, 1.6, 19.28], [-4.14, 0.0, 21.35], [-6.21, -7.5, 21.35], [-6.21, -8.85, 23.42], [-4.14, 1.6, 23.42], [-4.14, -0.0, 25.48], [-6.21, -7.51, 25.49], [-6.21, -8.81, 27.6], [-4.14, 1.64, 27.56], [-4.11, -0.41, 29.12], [-6.21, -7.72, 29.8], [-10.35, -3.34, 7.32], [-4.14, -10.33, 6.58], [-4.14, -11.76, 8.81], [-10.35, -1.58, 8.99], [-10.35, -2.97, 11.03], [-4.14, -10.22, 10.98], [0.0, 0.0, 13.07], [-10.35, -1.6, 13.07], [-10.35, -2.95, 15.14], [-4.14, -10.2, 15.14], [0.0, 0.0, 17.21], [-10.35, -1.6, 17.21], [-10.35, -2.95, 19.28], [-4.14, -10.2, 19.28], [0.0, 0.0, 21.35], [-10.35, -1.6, 21.35], [-10.35, -2.95, 23.42], [-4.14, -10.2, 23.42], [-12.41, -5.89, 25.49], [-10.35, -1.63, 25.51], [-10.32, -2.92, 27.65], [-4.13, -10.16, 27.59], [-8.31, 5.49, 29.17], [-10.3, -1.78, 29.83], [-4.2, -6.33, 53.94], [-9.37, -1.41, 53.72], [-3.16, -8.29, 51.48], [-2.13, -5.35, 51.47], [-9.37, -1.41, 51.47], [-9.37, -1.41, 49.21], [-4.19, -6.33, 49.03], [-9.37, -1.41, 45.95], [-4.2, -6.33, 45.77], [-2.13, -5.34, 43.49], [-3.16, -8.29, 43.49], [-4.2, -6.33, 43.49], [-4.2, -6.33, 41.21], [-9.37, -1.41, 41.04], [-4.2, -6.33, 37.96], [-9.37, -1.41, 37.78], [-3.15, -8.3, 35.49], [-2.12, -5.34, 35.45], [-9.39, -1.41, 35.48], [-7.3, -5.35, 33.28], [-4.2, -6.22, 32.94], [-2.13, -0.43, 53.94], [-7.3, 4.49, 53.72], [-1.09, -2.39, 51.48], [-4.2, -11.24, 51.47], [-7.3, 4.49, 51.47], [-7.3, 4.49, 49.21], [-2.12, -0.43, 49.03], [-7.3, 4.49, 45.95], [-2.13, -0.43, 45.77], [-4.2, -11.24, 43.49], [-1.09, -2.39, 43.49], [-2.13, -0.43, 43.49], [-2.13, -0.43, 41.21], [-7.3, 4.49, 41.04], [-2.13, -0.43, 37.96], [-7.3, 4.49, 37.78], [-1.09, -2.38, 35.51], [-4.19, -11.24, 35.45], [-7.32, 4.46, 35.48], [-5.26, 0.54, 33.27], [-2.13, -0.34, 33.13], [-8.33, -8.29, 53.94], [-5.23, -9.28, 53.72], [-3.16, 1.54, 51.48], [-6.27, -7.31, 51.47], [-5.23, -9.27, 51.47], [-5.23, -9.27, 49.21], [-8.33, -8.29, 49.03], [-5.23, -9.28, 45.95], [-8.34, -8.29, 45.77], [-6.27, -7.31, 43.49], [-3.16, 1.54, 43.49], [-8.34, -8.29, 43.49], [-8.34, -8.29, 41.21], [-5.23, -9.28, 41.04], [-8.34, -8.29, 37.96], [-5.23, -9.27, 37.78], [-3.15, 1.54, 35.5], [-6.29, -7.32, 35.53], [-5.21, -9.25, 35.49], [-7.28, 4.4, 33.19], [-8.33, -8.31, 33.13], [-10.4, -4.36, 53.94], [-7.3, -5.34, 53.72], [-9.36, -6.32, 51.48], [-8.34, -3.38, 51.47], [-7.3, -5.34, 51.47], [-7.3, -5.34, 49.21], [-10.4, -4.36, 49.03], [-7.3, -5.34, 45.95], [-10.41, -4.36, 45.77], [-8.34, -3.38, 43.49], [-9.37, -6.33, 43.49], [-10.41, -4.36, 43.49], [-10.41, -4.36, 41.21], [-7.3, -5.34, 41.04], [-10.41, -4.36, 37.96], [-7.3, -5.34, 37.78], [-9.39, -6.33, 35.49], [-8.34, -3.38, 35.52], [-7.31, -5.35, 35.53], [-5.24, -9.2, 33.21], [-10.42, -4.43, 32.94], [-6.26, -2.4, 53.94], [-3.16, -3.38, 53.72], [-5.23, -4.36, 51.48], [-4.2, -1.41, 51.47], [-3.16, -3.37, 51.47], [-3.16, -3.38, 49.21], [-6.26, -2.39, 49.03], [-3.16, -3.38, 45.95], [-6.27, -2.39, 45.77], [-4.2, -1.41, 43.49], [-5.23, -4.36, 43.49], [-6.27, -2.39, 43.49], [-6.27, -2.39, 41.21], [-3.16, -3.38, 41.04], [-6.27, -2.39, 37.96], [-3.16, -3.38, 37.78], [-5.22, -4.36, 35.52], [-4.2, -1.41, 35.53], [-3.13, -3.37, 35.49], [-9.39, -1.48, 33.18], [-6.27, -2.43, 33.27], [-8.33, 1.54, 53.94], [-5.23, 0.55, 53.72], [-7.3, -0.42, 51.48], [-6.27, 2.52, 51.47], [-5.23, 0.56, 51.47], [-5.23, 0.56, 49.21], [-8.33, 1.54, 49.03], [-5.23, 0.55, 45.95], [-8.34, 1.54, 45.77], [-6.27, 2.52, 43.49], [-7.3, -0.43, 43.49], [-8.34, 1.54, 43.49], [-8.34, 1.54, 41.21], [-5.23, 0.55, 41.04], [-8.34, 1.54, 37.96], [-5.23, 0.56, 37.78], [-7.32, -0.43, 35.5], [-6.24, 2.53, 35.52], [-5.25, 0.56, 35.52], [-3.13, -3.3, 33.21], [-8.33, 1.43, 32.63]], "largest_force_eV_per_A": 0.032}, "run_times": ["structure search with the learned potential PET-MAD and D3 (246 atoms): 548 s on 16 vCPUs (AMD EPYC).", "r²SCAN+rVV10 potentials and edges of a bulk crystal in our DFT code, 2 runs (4 to 7 atoms): 4 to 6 s each on 16 vCPUs (AMD EPYC, Intel Xeon).", "HSE06 band edges of a bulk crystal in our DFT code, 2 runs (4 to 7 atoms): 7 to 10 s each on 16 vCPUs (AMD EPYC).", "r²SCAN+rVV10 relaxation of a slab in our DFT code, 5 runs (120 to 246 atoms): 40 to 2,790 s each on 16 vCPUs (AMD EPYC, Intel Xeon).", "r²SCAN+rVV10 single point of a slab in our DFT code, 5 runs (120 to 246 atoms): 39 to 438 s each on 16 vCPUs (AMD EPYC)."]}